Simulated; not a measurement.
{"formula": "LaMgAg2", "space_group": "Amm2", "property": "Bader charges", "method": {"name": "r²SCAN, with Bader's analysis of the density", "program": "our DFT code", "known_error": "In our tests on over 100 crystals, our DFT code's and VASP's mean charges of an element differed by 0.01 e in the median, and by about 0.3 e at most, in perchlorates, where our DFT code's match a calculation with all the electrons."}, "notes": ["Sites are numbered by element in the order of the structure's list, and are given only where an element's atoms differ by 0.05 e or more.", "A Bader charge is not an oxidation state: in a salt it's usually smaller, and in an alloy it also counts how the atoms share the space.", "Our own script averages the atoms' charges, and gives any maximum of the density on a bond between two like atoms of a non-metal or metalloid to those atoms.", "Electrons between the atoms, as in an electride, count as an atom's unless the density has a maximum there."], "caution": "The crystal's structure or ground state is in some doubt; see the notes after the results.", "structure": {"cell": {"a": 4.587, "b": 3.917, "c": 11.054}, "sites": [["Mg", "2a", 0, 0, 0], ["La", "2b", 0.5, 0, 0.2868], ["Ag", "2a", 0, 0, 0.7054], ["Ag", "2b", 0.5, 0, 0.5589]], "relaxed_in": "r²SCAN", "starting_structure": "a guess, made by putting other elements into a known structure and scaling its cell"}, "values": {"mean_charges_e": {"La": 1.39, "Mg": 1.29, "Ag": -1.34}, "charges_of_unlike_sites_e": {"Ag1": -1.39, "Ag2": -1.29}, "mean_basin_volumes_Å3": {"Mg": 10.8, "La": 24.7, "Ag": 31.9}}, "ground_state": {"method": "r²SCAN", "program": "our DFT code", "energy_above_hull_meV_per_atom": 124, "magnetic_order": "none"}, "notes_on_the_results": {"notes": ["The remaining notes are on the crystal's structure and ground state.", "Another structure of this formula, one built by analogy with a form of LaMgCu₂, in space group P6_3/mmc, lies 124 meV per atom below the crystal."]}, "run_times": {"this_property": ["Our DFT code, r²SCAN single point with Bader charges (4 atoms, 2,160 k-points): 80 s on 4 vCPUs (Intel Xeon)."]}}